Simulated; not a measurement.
{"material": "Cmc2₁ WP₂(010) on Pm-3m K₃AuO(110)", "family": "metals on semiconductors and insulators", "design": {"substrate": "K3AuO", "film": "WP2", "fit": 1}, "method": "One abrupt interface between two stoichiometric slabs in vacuum, at 0 K, with the film strained to the substrate. Indices are on the axes of each space group's standard setting. Each crystal was relaxed beforehand in r²SCAN+rVV10 in VASP. The learned potential PET-MAD ranked its faces and endings, and with D3 chose the arrangement, and but for magnetic metals and some other magnets set the film's thinning and inner displacements and each slab's far face, which DFT holds as they are. r²SCAN+rVV10 in our DFT code (PAW, 480 eV, dipole correction) relaxed up to 6 Å on each side of the interface, and the same atoms of each slab alone, for up to three pairs of endings. The values are those of the pair with the highest work of separation less the cost of its two cuts, which is the potential's less what the bare slabs gain in DFT. Band edges are those of the unstrained bulk crystals in HSE06, plus any spin–orbit shift from r²SCAN in VASP, lined up by the atoms' potentials in each slab's middle, and followed to the interface along any field there.", "check_against_measurements": {"summary": "The barriers were compared with published measurements on 249 pairs, whatever face was measured and with a pair's two barriers related by its measured gap, and were 0.45 eV off for electrons and 0.53 for holes (root mean square), with the largest misses on wide gaps. Their differences between two substrates under one metal beat predicting none, though for electrons only narrowly without the gaps of over 5 eV, but those between two metals on one substrate didn't: they were 0.44 eV off against 0.38, though 70% of those measured at 0.2 eV or more had the right sign. The works were compared with those of 62 pairs, mostly from liquid drops on ceramics or glass and then raised by 28% (the median by which the solid metals' calculated surface energies exceed their liquids' measured surface tensions), and were 0.76 J/m² too high on average, most of all on nitrides, SiC and diamond, and their differences were worse than predicting none (1.04 against 0.54 J/m²). The dipole is unchecked. Where two metals' barriers were calculated to differ by 0.65 eV or more, the measured difference was typically a third of that, so a ranking of metals is the calculation's, and may not hold in real contacts. The 25 electron barriers that were calculated at 0.6 eV or less, with 1.5 eV or more for holes, were 0.5 eV too low on average. About a fifth of the library was added after this comparison: most of its magnets, ordered alloys and semimetals, every crystal of over 24 atoms, and those with Pr, Nd or a noble gas. Eleven electron barriers with those metals, seven of them Cr's, were then 0.77 eV off, or 0.43 without Cr on BN, which was 2.2 eV too low. Three more were stopped unfinished.", "properties": {"electron barrier": {"bar": "missed, with an error in a change of substrate of 0.63 eV, against a bar of 0.40 and 1.31 for predicting no change", "least_change_taken_as_resolved": "0.65 eV"}, "hole barrier": {"bar": "missed, with an error in a change of substrate of 0.80 eV, against a bar of 0.40 and 1.71 for predicting no change", "least_change_taken_as_resolved": "0.8 eV"}}, "failed": {"a barrier's change between two metals on one substrate": "an error of 0.44 eV, against a bar of 0.40 and 0.38 for predicting no change", "work of separation": "an error in a change of 1.04 J/m², against a bar of 0.45 and 0.54 for predicting no change"}}, "known_limit": "Against measurements of liquid metals on crystals with a gap, this method's works of separation did worse than predicting no change. They are those of ideal, clean faces, and can be many times the measured ones, above all on diamond, SiC and nitrides.", "warnings": ["Nothing tests how far the two crystals would react in time, or whether this interface could be grown. Other faces, endings or oxygen contents can give very different values."], "caution": "Some of these results are doubtful; see the notes after them.", "substrate": {"formula": "K3AuO", "space_group": "Pm-3m", "lattice_lengths_A": [5.185, 5.185, 5.185], "face": "(110)", "cells_in_the_ending": 1, "outer_planes_before_relaxing": "K, KAuO at 1.8 Å (the cut goes through a plane of K₂, and leaves it partly filled, with K)", "on_the_relaxed_bare_face": "each element's outermost atom lies at a depth of 0.0 Å for K, 1.3 Å for O and 1.6 Å for Au", "hse06_gap_eV": 1.41, "r2scan_rvv10_gap_without_spin_orbit_coupling_eV": 0.65, "spin_orbit_coupling_included": true, "bare_ionisation_energy_eV": 2.37, "bare_electron_affinity_eV": 0.96}, "film": {"formula": "WP2", "space_group": "Cmc2_1", "lattice_lengths_A": [3.172, 11.144, 4.972], "face": "(010)", "cells_in_the_ending": 1, "outer_planes_before_relaxing": "P, WP at 1.3 Å", "on_the_relaxed_bare_face": "each element's outermost atom lies at a depth of 0.0 Å for P and 1.2 Å for W", "note": "The lattice lengths are the unstrained crystal's, and the bare levels the strained film's.", "bare_work_function_eV": 4.85}, "fit": "7 cells of WP₂(010) on 3 of K₃AuO(110), with [001] along [001], in 114.1 Å² and 216 atoms; the film is strained by +4.3% and −0.9% in the plane and −0.6% along its normal", "values": {"electron_barrier_eV": 0.92, "hole_barrier_eV": 0.49, "work_of_separation_J_per_m2": 0.55, "shortest_distance_across_A": 3.29, "interface_dipole_eV": 2.98}, "standard_errors": {"electron_barrier_eV": 0.2, "hole_barrier_eV": 0.2, "interface_dipole_eV": 0.2}, "definitions": {"electron_barrier_eV": "The substrate's conduction edge less the Fermi level.", "hole_barrier_eV": "The Fermi level less the substrate's valence edge.", "work_of_separation_J_per_m2": "The energy to part the interface into two relaxed slabs, with the film still strained.", "shortest_distance_across_A": "The shortest distance between an atom of the substrate and one of the film.", "interface_dipole_eV": "How far joining raises the film's levels against the substrate's, from where a common vacuum level puts them.", "standard_errors": "Rough allowances for tied endings, a field in a slab, charge in r²SCAN's bands or a semimetal's gap on the k-mesh. They aren't statistical, and leave out the method's own error."}, "search": ["the learned potential PET-MAD, with D3's dispersion, relaxed 32 placings, and has a work of separation of 0.76 J/m² for this one", "K₃AuO ends, before relaxing and in one cell of its face, in K, KAuO at 1.8 Å (the cut goes through a plane of K₂, and leaves it partly filled, with K)", "WP₂ ends, before relaxing and in one cell of its face, in P, WP at 1.3 Å"], "other_endings": [], "bonding": "shortest distance across 3.29 Å (P–K, the film's atom first); contacts within 1.17 times their covalent radii and 0.7 Å of both atoms' shortest: P–K 10.5 per nm² at 3.29–3.61 Å, W–K 2.6 per nm² at 3.58–3.74 Å", "structure": {"cell_A": [[5.185, 0.0, 0.0], [0.0, 22.0, 0.0], [0.0, 0.0, 51.84]], "symbols": "K K Au O K K K Au O K K K Au O K K K Au O K K K Au O K K K Au O K K K Au O K K K Au O K K K Au O K K K Au O K K K Au O K K K Au O K K K Au O K K K Au O K K K Au O K K K Au O K K K Au O K K K Au O K P W P P W P P W P P W P P W P P W P P W P P W P P W P P W P P W P P W P P W P P W P P W P P W P P W P P W P P W P P W P P W P P W P P W P P W P P W P P W P P W P P W P P W P P W P P W P P W P P W P P W P P W P P W P P W P P W P P W P P W P P W P P W P", "substrate_atoms": 90, "positions_from_the_learned_potential_A": [[2.59, 2.06, 6.56], [0.0, 21.63, 7.92], [5.18, 3.42, 8.19], [2.59, 0.08, 7.95], [2.59, 5.34, 9.61], [2.59, 1.65, 10.0], [0.0, 3.67, 11.62], [0.0, 0.0, 11.62], [2.59, 3.67, 11.62], [2.59, 1.83, 13.46], [2.59, 5.5, 13.46], [0.0, 0.0, 15.29], [0.0, 3.67, 15.29], [2.59, 0.0, 15.29], [2.59, 5.5, 17.12], [2.59, 1.83, 17.12], [0.0, 3.67, 18.96], [0.0, 0.0, 18.96], [2.59, 3.67, 18.96], [2.59, 1.83, 20.79], [2.59, 5.5, 20.79], [0.02, 21.99, 22.72], [5.17, 3.61, 22.49], [2.6, 21.99, 22.6], [2.61, 5.35, 24.28], [2.61, 1.57, 24.75], [0.04, 3.29, 26.54], [5.18, 21.69, 26.16], [2.63, 3.7, 26.15], [2.58, 5.59, 27.76], [2.59, 9.4, 6.56], [0.0, 6.96, 7.92], [5.18, 10.75, 8.19], [2.59, 7.41, 7.95], [2.59, 12.68, 9.61], [2.59, 8.98, 10.0], [0.0, 11.0, 11.62], [0.0, 7.33, 11.62], [2.59, 11.0, 11.62], [2.59, 9.17, 13.46], [2.59, 12.83, 13.46], [0.0, 7.33, 15.29], [0.0, 11.0, 15.29], [2.59, 7.33, 15.29], [2.59, 12.83, 17.12], [2.59, 9.17, 17.12], [0.0, 11.0, 18.96], [0.0, 7.33, 18.96], [2.59, 11.0, 18.96], [2.59, 9.17, 20.79], [2.59, 12.83, 20.79], [0.02, 7.38, 22.7], [5.18, 10.96, 22.46], [2.61, 7.37, 22.6], [2.61, 12.65, 24.24], [2.62, 9.0, 24.77], [0.05, 10.74, 26.75], [0.0, 7.06, 26.08], [2.63, 11.15, 26.24], [2.61, 13.21, 27.7], [2.59, 16.73, 6.56], [0.0, 14.29, 7.92], [5.18, 18.08, 8.19], [2.59, 14.75, 7.95], [2.59, 20.01, 9.61], [2.59, 16.31, 10.0], [0.0, 18.33, 11.62], [0.0, 14.67, 11.62], [2.59, 18.33, 11.62], [2.59, 16.5, 13.46], [2.59, 20.17, 13.46], [0.0, 14.67, 15.29], [0.0, 18.33, 15.29], [2.59, 14.67, 15.29], [2.59, 20.17, 17.12], [2.59, 16.5, 17.12], [0.0, 18.33, 18.96], [0.0, 14.67, 18.96], [2.59, 18.33, 18.96], [2.59, 16.5, 20.79], [2.59, 20.17, 20.79], [0.02, 14.68, 22.6], [5.18, 18.27, 22.48], [2.61, 14.67, 22.55], [2.6, 19.97, 24.36], [2.62, 16.29, 24.65], [0.03, 17.76, 26.71], [0.02, 14.35, 25.9], [2.63, 18.3, 26.24], [2.56, 20.22, 27.83], [2.66, 9.42, 45.28], [1.29, 7.85, 43.95], [4.49, 9.42, 43.97], [1.92, 9.42, 42.23], [3.87, 10.99, 42.05], [0.23, 9.42, 40.88], [2.85, 11.01, 39.72], [1.29, 9.4, 38.58], [4.51, 10.96, 38.3], [1.92, 10.96, 36.76], [3.88, 9.4, 36.48], [0.26, 11.0, 35.34], [2.83, 9.42, 34.18], [1.28, 7.85, 33.01], [4.52, 9.42, 32.83], [1.89, 9.41, 31.09], [3.88, 10.99, 31.1], [0.06, 9.39, 29.77], [2.66, 12.56, 45.28], [1.29, 10.99, 43.95], [4.49, 12.56, 43.97], [1.92, 12.56, 42.23], [3.87, 14.14, 42.05], [0.23, 12.56, 40.88], [2.85, 14.15, 39.72], [1.29, 12.55, 38.58], [4.51, 14.11, 38.3], [1.92, 14.1, 36.76], [3.88, 12.55, 36.48], [0.26, 14.15, 35.34], [2.84, 12.56, 34.18], [1.28, 10.99, 33.01], [4.52, 12.56, 32.82], [1.89, 12.56, 31.1], [3.88, 14.14, 31.11], [0.05, 12.56, 29.77], [2.66, 15.71, 45.28], [1.29, 14.14, 43.95], [4.49, 15.71, 43.97], [1.92, 15.71, 42.23], [3.87, 17.28, 42.05], [0.23, 15.7, 40.88], [2.85, 17.3, 39.72], [1.29, 15.69, 38.58], [4.51, 17.25, 38.3], [1.92, 17.25, 36.76], [3.88, 15.69, 36.48], [0.26, 17.29, 35.34], [2.83, 15.7, 34.18], [1.28, 14.14, 33.01], [4.52, 15.7, 32.82], [1.88, 15.7, 31.08], [3.88, 17.27, 31.1], [0.04, 15.7, 29.74], [2.66, 18.85, 45.28], [1.29, 17.28, 43.95], [4.49, 18.85, 43.97], [1.92, 18.85, 42.23], [3.87, 20.42, 42.05], [0.23, 18.84, 40.88], [2.85, 20.44, 39.72], [1.29, 18.83, 38.58], [4.51, 20.39, 38.3], [1.92, 20.39, 36.76], [3.88, 18.83, 36.48], [0.26, 20.43, 35.34], [2.83, 18.84, 34.18], [1.28, 17.28, 33.01], [4.52, 18.84, 32.83], [1.89, 18.85, 31.11], [3.88, 20.42, 31.12], [0.05, 18.86, 29.78], [2.66, 21.99, 45.28], [1.29, 20.42, 43.95], [4.49, 21.99, 43.97], [1.92, 21.99, 42.23], [3.87, 1.57, 42.05], [0.23, 21.99, 40.88], [2.85, 1.58, 39.72], [1.29, 21.97, 38.58], [4.51, 1.54, 38.3], [1.92, 1.53, 36.76], [3.88, 21.97, 36.48], [0.26, 1.58, 35.34], [2.83, 21.99, 34.19], [1.28, 20.42, 33.01], [4.52, 21.99, 32.83], [1.89, 21.99, 31.09], [3.88, 1.56, 31.1], [0.03, 21.99, 29.76], [2.66, 3.13, 45.28], [1.29, 1.56, 43.95], [4.49, 3.13, 43.97], [1.92, 3.13, 42.23], [3.87, 4.71, 42.05], [0.23, 3.13, 40.88], [2.85, 4.73, 39.72], [1.29, 3.12, 38.58], [4.51, 4.68, 38.3], [1.92, 4.68, 36.76], [3.88, 3.12, 36.48], [0.26, 4.72, 35.34], [2.83, 3.13, 34.19], [1.28, 1.56, 33.01], [4.52, 3.13, 32.83], [1.9, 3.13, 31.09], [3.88, 4.7, 31.12], [0.05, 3.14, 29.77], [2.66, 6.28, 45.28], [1.29, 4.71, 43.95], [4.49, 6.28, 43.97], [1.92, 6.28, 42.23], [3.87, 7.85, 42.05], [0.23, 6.27, 40.88], [2.85, 7.87, 39.72], [1.29, 6.26, 38.58], [4.51, 7.82, 38.3], [1.92, 7.82, 36.76], [3.88, 6.26, 36.48], [0.26, 7.86, 35.34], [2.83, 6.27, 34.19], [1.28, 4.7, 33.01], [4.52, 6.27, 32.84], [1.89, 6.27, 31.12], [3.88, 7.84, 31.11], [0.04, 6.28, 29.77]], "relaxed_positions_A": [[2.59, 2.06, 6.56], [0.0, 21.63, 7.92], [5.18, 3.42, 8.19], [2.59, 0.08, 7.95], [2.59, 5.34, 9.61], [2.59, 1.65, 10.0], [0.0, 3.67, 11.62], [0.0, 0.0, 11.62], [2.59, 3.67, 11.62], [2.59, 1.83, 13.46], [2.59, 5.5, 13.46], [0.0, 0.0, 15.29], [0.0, 3.67, 15.29], [2.59, 0.0, 15.29], [2.59, 5.5, 17.12], [2.59, 1.83, 17.12], [0.0, 3.67, 18.96], [0.0, 0.0, 18.96], [2.59, 3.67, 18.96], [2.59, 1.83, 20.79], [2.59, 5.5, 20.79], [0.0, 22.0, 22.7], [5.19, 3.63, 22.48], [2.59, 21.98, 22.59], [2.6, 5.34, 24.25], [2.59, 1.54, 24.73], [0.01, 3.25, 26.5], [5.17, 21.68, 26.05], [2.61, 3.7, 26.1], [2.58, 5.58, 27.73], [2.59, 9.4, 6.56], [0.0, 6.96, 7.92], [5.18, 10.75, 8.19], [2.59, 7.41, 7.95], [2.59, 12.68, 9.61], [2.59, 8.98, 10.0], [0.0, 11.0, 11.62], [0.0, 7.33, 11.62], [2.59, 11.0, 11.62], [2.59, 9.17, 13.46], [2.59, 12.83, 13.46], [0.0, 7.33, 15.29], [0.0, 11.0, 15.29], [2.59, 7.33, 15.29], [2.59, 12.83, 17.12], [2.59, 9.17, 17.12], [0.0, 11.0, 18.96], [0.0, 7.33, 18.96], [2.59, 11.0, 18.96], [2.59, 9.17, 20.79], [2.59, 12.83, 20.79], [0.01, 7.39, 22.71], [5.19, 10.97, 22.46], [2.6, 7.37, 22.6], [2.6, 12.64, 24.24], [2.61, 8.98, 24.8], [0.03, 10.73, 26.74], [-0.0, 7.07, 26.05], [2.63, 11.16, 26.24], [2.59, 13.21, 27.7], [2.59, 16.73, 6.56], [0.0, 14.29, 7.92], [5.18, 18.08, 8.19], [2.59, 14.75, 7.95], [2.59, 20.01, 9.61], [2.59, 16.31, 10.0], [0.0, 18.33, 11.62], [0.0, 14.67, 11.62], [2.59, 18.33, 11.62], [2.59, 16.5, 13.46], [2.59, 20.17, 13.46], [0.0, 14.67, 15.29], [0.0, 18.33, 15.29], [2.59, 14.67, 15.29], [2.59, 20.17, 17.12], [2.59, 16.5, 17.12], [0.0, 18.33, 18.96], [0.0, 14.67, 18.96], [2.59, 18.33, 18.96], [2.59, 16.5, 20.79], [2.59, 20.17, 20.79], [0.01, 14.68, 22.61], [5.19, 18.28, 22.47], [2.6, 14.67, 22.56], [2.6, 19.96, 24.32], [2.6, 16.28, 24.66], [0.01, 17.75, 26.7], [0.0, 14.37, 25.9], [2.61, 18.31, 26.22], [2.54, 20.22, 27.8], [2.66, 9.42, 45.29], [1.29, 7.85, 43.95], [4.49, 9.42, 43.98], [1.93, 9.42, 42.24], [3.88, 11.0, 42.06], [0.24, 9.42, 40.88], [2.86, 11.01, 39.73], [1.29, 9.41, 38.58], [4.51, 10.97, 38.31], [1.92, 10.96, 36.77], [3.89, 9.4, 36.49], [0.27, 11.01, 35.34], [2.83, 9.42, 34.21], [1.28, 7.85, 33.01], [4.5, 9.42, 32.82], [1.88, 9.41, 31.17], [3.89, 10.98, 31.08], [0.1, 9.4, 29.78], [2.66, 12.57, 45.29], [1.29, 11.0, 43.95], [4.49, 12.56, 43.98], [1.93, 12.57, 42.24], [3.88, 14.14, 42.06], [0.24, 12.56, 40.88], [2.86, 14.16, 39.73], [1.29, 12.55, 38.58], [4.51, 14.11, 38.31], [1.92, 14.11, 36.77], [3.89, 12.55, 36.49], [0.27, 14.15, 35.34], [2.83, 12.56, 34.21], [1.28, 10.99, 33.01], [4.5, 12.56, 32.82], [1.89, 12.56, 31.17], [3.89, 14.14, 31.09], [0.08, 12.56, 29.78], [2.66, 15.71, 45.29], [1.29, 14.14, 43.95], [4.49, 15.71, 43.98], [1.93, 15.71, 42.24], [3.88, 17.28, 42.06], [0.24, 15.7, 40.88], [2.86, 17.3, 39.73], [1.29, 15.69, 38.58], [4.51, 17.25, 38.31], [1.92, 17.25, 36.77], [3.89, 15.69, 36.49], [0.27, 17.29, 35.34], [2.83, 15.7, 34.2], [1.28, 14.13, 33.01], [4.5, 15.71, 32.81], [1.88, 15.7, 31.16], [3.9, 17.27, 31.07], [0.08, 15.69, 29.75], [2.66, 18.85, 45.29], [1.29, 17.28, 43.95], [4.49, 18.85, 43.98], [1.93, 18.85, 42.24], [3.88, 20.43, 42.06], [0.24, 18.85, 40.88], [2.86, 20.44, 39.73], [1.29, 18.83, 38.58], [4.51, 20.4, 38.31], [1.92, 20.39, 36.77], [3.89, 18.83, 36.49], [0.27, 20.44, 35.34], [2.83, 18.84, 34.21], [1.28, 17.28, 33.01], [4.5, 18.84, 32.82], [1.9, 18.85, 31.17], [3.89, 20.43, 31.11], [0.09, 18.87, 29.79], [2.66, 21.99, 45.29], [1.29, 20.42, 43.95], [4.49, 21.99, 43.98], [1.93, 21.99, 42.24], [3.88, 1.57, 42.06], [0.24, 21.99, 40.88], [2.86, 1.59, 39.73], [1.29, 21.98, 38.58], [4.51, 1.54, 38.31], [1.92, 1.54, 36.77], [3.89, 21.98, 36.49], [0.27, 1.58, 35.34], [2.83, 21.99, 34.21], [1.28, 20.42, 33.01], [4.5, 22.0, 32.82], [1.89, 21.99, 31.17], [3.9, 1.56, 31.08], [0.08, 21.99, 29.76], [2.66, 3.14, 45.29], [1.29, 1.57, 43.95], [4.49, 3.14, 43.98], [1.93, 3.14, 42.24], [3.88, 4.71, 42.06], [0.24, 3.13, 40.88], [2.86, 4.73, 39.73], [1.29, 3.12, 38.58], [4.51, 4.68, 38.31], [1.92, 4.68, 36.77], [3.89, 3.12, 36.49], [0.27, 4.72, 35.34], [2.83, 3.13, 34.21], [1.28, 1.56, 33.01], [4.5, 3.13, 32.83], [1.89, 3.14, 31.18], [3.89, 4.7, 31.11], [0.1, 3.15, 29.79], [2.66, 6.28, 45.29], [1.29, 4.71, 43.95], [4.49, 6.28, 43.98], [1.93, 6.28, 42.24], [3.88, 7.85, 42.06], [0.24, 6.28, 40.88], [2.86, 7.87, 39.73], [1.29, 6.26, 38.58], [4.51, 7.82, 38.31], [1.92, 7.82, 36.77], [3.89, 6.26, 36.49], [0.27, 7.86, 35.34], [2.83, 6.28, 34.21], [1.28, 4.7, 33.02], [4.5, 6.28, 32.83], [1.89, 6.27, 31.18], [3.89, 7.84, 31.09], [0.07, 6.27, 29.79]], "largest_force_eV_per_A": 0.043}, "notes_on_the_results": {"warnings": ["K₃AuO's bare levels, and so the dipole, are those of its partly filled plane, and may be far from a real surface's. So may the line-up, where the crystals hardly bond.", "The Fermi level has reached r²SCAN's own valence band, whose carriers hold it back, so the barriers are less sure. The edges are read just behind the relaxed atoms."]}, "run_times": ["structure search with the learned potential PET-MAD and D3 (216 atoms): 477 s on 16 vCPUs (AMD EPYC).", "r²SCAN+rVV10 potentials and edges of a bulk crystal in our DFT code (5 atoms): 5 s on 16 vCPUs (AMD EPYC).", "HSE06 band edges of a bulk crystal in our DFT code (5 atoms): 5 s on 16 vCPUs (AMD EPYC).", "r²SCAN+rVV10 relaxation of a slab in our DFT code, 3 runs (90 to 216 atoms): 167 to 1,740 s each on 16 vCPUs (AMD EPYC).", "r²SCAN+rVV10 single point of a slab in our DFT code (216 atoms): 391 s on 60 vCPUs (Intel Xeon).", "r²SCAN+rVV10 single point of a slab in our DFT code, 2 runs (90 to 126 atoms): 120 s each on 16 vCPUs (AMD EPYC)."]}